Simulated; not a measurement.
{"series": "N replaced by 3 F, on bare GaN(10-10)", "what_changes": "the coverage", "about": "These values are gathered from the members' own records, and the series may have further members that aren't given here. A pair of members is compared in the methods that have both. The methods disagree on it if two put it in opposite orders, each by more than any stated margin, and it's otherwise too close to tell if one is within that margin. Signs are counted likewise. A percentage is null where the mean size is within the margin. Agreement between methods doesn't show that they're right.", "quantities": [{"quantity": "the mean energy of N(surface) + 3 HF(g) → 3 F(surface) + NH₃(g), in eV", "methods_and_checks": ["r²SCAN+rVV10, on the lowest structures that a search on learned potentials and DFT's relaxations found. A mean or a change counts from the starting surface. RPBE, rev-vdW-DF2 and HSE06 are single points on the r²SCAN+rVV10 structures and lattice, and of those only rev-vdW-DF2 has dispersion. The cell keeps the untreated lattice, so a modified layer can be strained. Energies have no zero-point, thermal or spin–orbit terms, and none is a barrier. These values haven't been checked against measurements."], "members": [{"member": "1.0 per nm², or 1/6 for each (1×1) cell of the unreconstructed face", "note": "The added atoms lie on the surface, and break none of its back bonds. New bonds among the surface's own atoms: 1 Ga–N.", "r²SCAN+rVV10": -4.31, "RPBE": -3.62, "rev-vdW-DF2": -3.8, "HSE06": -3.98}, {"member": "2.0 per nm², or 1/3 for each (1×1) cell of the unreconstructed face", "note": "The added atoms lie on the surface, and break none of its back bonds. New bonds among the surface's own atoms: 2 Ga–N.", "r²SCAN+rVV10": -3.98, "RPBE": -3.3, "rev-vdW-DF2": -3.5, "HSE06": -3.6}, {"member": "3.0 per nm², or 1/2 for each (1×1) cell of the unreconstructed face", "note": "The added atoms lie on the surface, and break none of its back bonds.", "r²SCAN+rVV10": -3.8, "RPBE": -2.98, "rev-vdW-DF2": -3.3, "HSE06": -3.33}, {"member": "4.1 per nm², or 2/3 for each (1×1) cell of the unreconstructed face", "note": "Back bonds broken in the cell, besides those of the atoms that were exchanged: 0. Added atoms that lie beneath a neighbour: 0. Atoms other than H, N, O, S and halogens that lie over 1.2 Å from the starting places that they best match: 2 Ga (up to 4.7 Å; 1 lifted by over 1.5 Å, and at most 2.1). New bonds among the surface's own atoms: 2 Ga–N.", "r²SCAN+rVV10": -3.67, "RPBE": -2.83, "rev-vdW-DF2": -3.16, "HSE06": -3.18}, {"member": "6.1 per nm², or 1 for each (1×1) cell of the unreconstructed face", "note": "Back bonds broken in the cell, besides those of the atoms that were exchanged: 1. Added atoms that lie beneath a neighbour: 2. Atoms other than H, N, O, S and halogens that lie over 1.2 Å from the starting places that they best match: 2 Ga (up to 5.3 Å; 2 lifted by over 1.5 Å, and at most 2.8). New bonds among the surface's own atoms: 2 Ga–N.", "r²SCAN+rVV10": -3.37, "RPBE": -2.4, "rev-vdW-DF2": -2.82, "HSE06": -2.83}], "agreement": {"margin": 0.03, "all methods": {"on_each_member's_sign": {"agree": 5, "disagree": 0}, "on_each_pair's_order": {"agree": 10, "disagree": 0}}, "RPBE against r²SCAN+rVV10": {"on_each_member's_sign": {"agree": 5, "disagree": 0}, "on_each_pair's_order": {"agree": 10, "disagree": 0}, "mean_difference": 0.8, "mean_absolute_difference_as_percent_of_the_mean_size": 20.9, "mean_absolute_difference_in_changes_between_members_as_percent_of_their_mean_size": 33.3}, "rev-vdW-DF2 against r²SCAN+rVV10": {"on_each_member's_sign": {"agree": 5, "disagree": 0}, "on_each_pair's_order": {"agree": 10, "disagree": 0}, "mean_difference": 0.51, "mean_absolute_difference_as_percent_of_the_mean_size": 13.3, "mean_absolute_difference_in_changes_between_members_as_percent_of_their_mean_size": 6.8}, "HSE06 against r²SCAN+rVV10": {"on_each_member's_sign": {"agree": 5, "disagree": 0}, "on_each_pair's_order": {"agree": 10, "disagree": 0}, "mean_difference": 0.442, "mean_absolute_difference_as_percent_of_the_mean_size": 11.6, "mean_absolute_difference_in_changes_between_members_as_percent_of_their_mean_size": 24.2}}}, {"quantity": "the rise of the vacuum level over the slab's inside, in eV", "methods_and_checks": [{"for": ["1.0 per nm², or 1/6 for each (1×1) cell of the unreconstructed face", "2.0 per nm², or 1/3 for each (1×1) cell of the unreconstructed face", "3.0 per nm², or 1/2 for each (1×1) cell of the unreconstructed face"], "about": "r²SCAN+rVV10, on the lowest structures that a search on learned potentials and DFT's relaxations found. A mean or a change counts from the starting surface. RPBE, rev-vdW-DF2 and HSE06 are single points on the r²SCAN+rVV10 structures and lattice, and of those only rev-vdW-DF2 has dispersion. The cell keeps the untreated lattice, so a modified layer can be strained. Energies have no zero-point, thermal or spin–orbit terms, and none is a barrier. These values haven't been checked against measurements."}, {"for": ["4.1 per nm², or 2/3 for each (1×1) cell of the unreconstructed face", "6.1 per nm², or 1 for each (1×1) cell of the unreconstructed face"], "about": "r²SCAN+rVV10, on the lowest structures that a search on learned potentials and DFT's relaxations found. A mean or a change counts from the starting surface. RPBE, rev-vdW-DF2 and HSE06 are single points on the r²SCAN+rVV10 structures and lattice, and of those only rev-vdW-DF2 has dispersion. The cell keeps the untreated lattice, so a modified layer can be strained. Energies have no zero-point, thermal or spin–orbit terms, and none is a barrier. These values haven't been checked against measurements. A rebuilt layer's shift of levels depends on the structure that its search ended in, which all the methods share. In 76 such layers a second search moved it by a mean 22% (0.24 eV) in r²SCAN+rVV10, and by up to 2 eV, with a change of sign. It moved 78 plain overlayers' shifts by a mean 4%, and seven of those by 0.05 to 0.5 eV."}], "members": [{"member": "1.0 per nm², or 1/6 for each (1×1) cell of the unreconstructed face", "r²SCAN+rVV10": 1.27, "RPBE": 1.26, "rev-vdW-DF2": 1.23, "HSE06": 1.36}, {"member": "2.0 per nm², or 1/3 for each (1×1) cell of the unreconstructed face", "r²SCAN+rVV10": 2.42, "RPBE": 2.39, "rev-vdW-DF2": 2.32, "HSE06": 2.6}, {"member": "3.0 per nm², or 1/2 for each (1×1) cell of the unreconstructed face", "r²SCAN+rVV10": 3.26, "RPBE": 3.19, "rev-vdW-DF2": 3.1, "HSE06": 3.51}, {"member": "4.1 per nm², or 2/3 for each (1×1) cell of the unreconstructed face", "r²SCAN+rVV10": 2.49, "RPBE": 2.46, "rev-vdW-DF2": 2.39, "HSE06": 2.73}, {"member": "6.1 per nm², or 1 for each (1×1) cell of the unreconstructed face", "r²SCAN+rVV10": 2.72, "RPBE": 2.69, "rev-vdW-DF2": 2.61, "HSE06": 2.98}], "agreement": {"margin": 0.03, "all methods": {"on_each_member's_sign": {"agree": 5, "disagree": 0}, "on_each_pair's_order": {"agree": 10, "disagree": 0}}, "RPBE against r²SCAN+rVV10": {"on_each_member's_sign": {"agree": 5, "disagree": 0}, "on_each_pair's_order": {"agree": 10, "disagree": 0}, "mean_difference": -0.034, "mean_absolute_difference_as_percent_of_the_mean_size": 1.4, "mean_absolute_difference_in_changes_between_members_as_percent_of_their_mean_size": 2.8}, "rev-vdW-DF2 against r²SCAN+rVV10": {"on_each_member's_sign": {"agree": 5, "disagree": 0}, "on_each_pair's_order": {"agree": 10, "disagree": 0}, "mean_difference": -0.102, "mean_absolute_difference_as_percent_of_the_mean_size": 4.2, "mean_absolute_difference_in_changes_between_members_as_percent_of_their_mean_size": 5.8}, "HSE06 against r²SCAN+rVV10": {"on_each_member's_sign": {"agree": 5, "disagree": 0}, "on_each_pair's_order": {"agree": 10, "disagree": 0}, "mean_difference": 0.204, "mean_absolute_difference_as_percent_of_the_mean_size": 8.4, "mean_absolute_difference_in_changes_between_members_as_percent_of_their_mean_size": 9.6}}}, {"quantity": "the energy to take off GaF₃(g), in eV", "methods_and_checks": ["r²SCAN+rVV10. Each value is one local removal from the lowest structure that a search found, with ligands from within 5 Å. What stays behind was only relaxed, so a value is an upper bound, and can jump by several eV between members with the atom that was within reach and how well its hole heals. All the methods share those structures, so their agreement doesn't make such a jump a trend in etching. None has been checked against a measurement. RPBE, rev-vdW-DF2 and HSE06 are single points on the r²SCAN+rVV10 structures and lattice, and of those only rev-vdW-DF2 has dispersion. The cell keeps the untreated lattice, so a modified layer can be strained. Energies have no zero-point, thermal or spin–orbit terms, and none is a barrier."], "members": [{"member": "1.0 per nm², or 1/6 for each (1×1) cell of the unreconstructed face", "note": "Bonds cut: 3 Ga–N and 3 Ga–F. It had 1 of its 3 ligands, and took 2 from other atoms.", "r²SCAN+rVV10": 6.6, "RPBE": 4.74, "rev-vdW-DF2": 5.8, "HSE06": 5.98}, {"member": "2.0 per nm², or 1/3 for each (1×1) cell of the unreconstructed face", "note": "Bonds cut: 3 Ga–N and 2 Ga–F. It had 1 of its 3 ligands, and took 2 from other atoms.", "r²SCAN+rVV10": 4.37, "RPBE": 3.08, "rev-vdW-DF2": 3.84, "HSE06": 3.8}, {"member": "3.0 per nm², or 1/2 for each (1×1) cell of the unreconstructed face", "note": "Bonds cut: 2 Ga–N and 3 Ga–F. It had 2 of its 3 ligands, but by the net change it left 1 of those behind, and took 2 from other atoms.", "r²SCAN+rVV10": 3.97, "RPBE": 2.34, "rev-vdW-DF2": 3.39, "HSE06": 3.17}, {"member": "4.1 per nm², or 2/3 for each (1×1) cell of the unreconstructed face", "note": "Bonds cut: 1 Ga–N and 3 Ga–F. It had 3 of its 3 ligands, but by the net change it left 1 of those behind, and took 1 from other atoms.", "r²SCAN+rVV10": 3.17, "RPBE": 1.52, "rev-vdW-DF2": 2.6, "HSE06": 2.28}, {"member": "6.1 per nm², or 1 for each (1×1) cell of the unreconstructed face", "note": "Bonds cut: 1 Ga–N and 3 Ga–F. It had 3 of its 3 ligands already.", "r²SCAN+rVV10": 2.49, "RPBE": 0.16, "rev-vdW-DF2": 1.72, "HSE06": 1.34}], "agreement": {"margin": 0.03, "all methods": {"on_each_member's_sign": {"agree": 5, "disagree": 0}, "on_each_pair's_order": {"agree": 10, "disagree": 0}}, "RPBE against r²SCAN+rVV10": {"on_each_member's_sign": {"agree": 5, "disagree": 0}, "on_each_pair's_order": {"agree": 10, "disagree": 0}, "mean_difference": -1.75, "mean_absolute_difference_as_percent_of_the_mean_size": 42.5, "mean_absolute_difference_in_changes_between_members_as_percent_of_their_mean_size": 24.5}, "rev-vdW-DF2 against r²SCAN+rVV10": {"on_each_member's_sign": {"agree": 5, "disagree": 0}, "on_each_pair's_order": {"agree": 10, "disagree": 0}, "mean_difference": -0.65, "mean_absolute_difference_as_percent_of_the_mean_size": 15.8, "mean_absolute_difference_in_changes_between_members_as_percent_of_their_mean_size": 7.9}, "HSE06 against r²SCAN+rVV10": {"on_each_member's_sign": {"agree": 5, "disagree": 0}, "on_each_pair's_order": {"agree": 10, "disagree": 0}, "mean_difference": -0.806, "mean_absolute_difference_as_percent_of_the_mean_size": 19.6, "mean_absolute_difference_in_changes_between_members_as_percent_of_their_mean_size": 15.2}}}]}